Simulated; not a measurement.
{"property": "binding of a point defect to a dislocation", "host": "Nb", "host_structure": "bcc", "dislocation": "1/2⟨111⟩ screw dislocation", "burgers_vector": "1/2⟨111⟩, 2.83 Å long", "line": "⟨111⟩", "defect": "Co in place of Nb", "series": ["Substitutes for Nb, and its vacancy, at the 1/2⟨111⟩ screw dislocation in Nb, by defect", "Co in place of Nb at the dislocations of Nb, by dislocation", "Substitutional Co at the 1/2⟨111⟩ screw dislocation in bcc elements, by host"], "definition": "The defect's energy in the perfect crystal less that at its best place found at the core, each over the same cell without it, so that a positive value means attraction. The defect is defined by the atoms added and removed, and may take any shape.", "cell": "A periodic cell of 405 atoms, 8.5 Å long along the line, has two straight dislocations of opposite sign. Each lies 20 Å from the nearest other, and the cell was strained to cancel its mean normal stresses across the line, which leaves shear stresses of up to 0.1 GPa. One dislocation takes the defect.", "method": "Plane-wave PAW DFT in our DFT code, at 0 K, with no vibrations or spin–orbit coupling. Every run has a cutoff of 330 eV (the middle of its fade, and below the program's default for many elements) and Gaussian smearing of 0.25 eV. PBEsol relaxed the structures, at its own lattice. The values in r²SCAN and RPBE are single points on those, scaled to each one's own volume. Each supercell's energy follows our DFT code's search for lower electronic states, magnetic ones included. The reference is a perfect supercell of 216 atoms with the same length along the line. Forces are under 0.02 eV/Å, with the atoms over 11 Å across the line from the defect held, on a 1×1×2 k-mesh that is shifted by a quarter step. Half-shifted meshes of 2×2×7 and 3×3×7 in the two cells, run from the same moments with no new search, change PBEsol's binding by +0.02 eV, which is added to each method's value. They also decide between places within 0.08 eV.", "search": "At the core the learned potential PET-OMat made 31 relaxations, from unlike sites and from random leaps. DFT relaxed 4 structures: the lowest of those and some sites picked for their strain or bonding. The perfect crystal was searched likewise, with 1 in DFT.", "known_errors": "This kind of calculation narrowly missed its check against measurements. r²SCAN gave 9 of 13 bindings within a factor of 1.5 (median error 18%), while H in Al, N in Fe, O in Ta and Ag in Al were 36 to 70% too weak. Differences between like cases had 13 of 16 signs right, but a median error of 53%, where 50% was allowed. That covers only the hosts Al, Fe, Ni, Cu, Ag, Ta and W. In a test with embedded-atom potentials, this cell bound a vacancy 1% more strongly in W and 7% more strongly in Fe than a cell over twice as wide. In 5 DFT repeats, a line at least half as long again changed the binding by 0.015 eV (3%) on average. In 11 random cases, a search twice as wide and from another seed changed none by over 0.03 eV (3%). On nine bindings in Al, Cu, Mo and W, eight of them in smaller cells, r²SCAN in VASP differed by 0.012 eV (2%) on average, and by at most 0.035 eV (9%). On 27 in Al, Nb and Ta it differed by 0.029 eV (4%) on average, and most for Fe, whose moments differed too: by 0.12 eV (14%) in Ta, and by 0.23 eV in Nb, where our DFT code found no binding. In 58 tests of r²SCAN, PBEsol and RPBE on small cells, these settings gave forces within 0.5% of those at 600 eV with the default cores.", "doubts": ["Some of these results are doubtful; see the notes after them."], "binding_energy_eV": {"PBEsol": -0.04, "r²SCAN": 0.0, "RPBE": -0.02}, "agreement": "At least one is within 0.03 eV of zero, so the sign is unsure. They span 0.04 eV, or 200% of their mean size.", "by_place": {"about": "PBEsol's binding at each unlike place that it relaxed, on the relaxations' mesh, plus the finer meshes' change of the best place's binding. So the other rows can be 0.1 eV off.", "columns": ["x from the core's middle (Å)", "y", "the clean site's volume (% over the crystal's)", "nearest atoms", "binding (eV)"], "rows": [[1.5, 8.8, -0.6, "14 Nb at 2.67–3.31 Å", -0.04], [9.7, -9.7, 0.1, "14 Nb at 2.73–3.26 Å", 0.0, "between the dislocations"], [-2.7, 1.9, 0.8, "12 Nb at 2.57–3.19 Å", -0.08], [-1.2, -0.8, 2.8, "10 Nb at 2.56–3.14 Å", -0.16]]}, "structures_in_PBEsol": {"about": "Of the main states. Atoms are given in Å from the guest, with z along the line, and at the core y normal to {110}. The crystal's nearest neighbours are 2.83 Å apart. A Löwdin charge depends on its basis, and suits only a comparison of the two places.", "clean_core": {"atoms_unlike_the_crystal's_by_common_neighbour_analysis_in_2.83_ang_of_line": {"other": 3}}, "at_the_core": {"ang_from_the_core's_middle": 8.9, "clean_site's_Voronoi_volume_percent_over_the_crystal's": -0.6, "nearest_atoms": "14 Nb at 2.67–3.31 Å", "ang_off_its_site": 0.0, "host_atoms_that_moved_over_0.3_bonds": 0, "Lowdin_charge_e": 0.38, "moment_added_to_the_cell_muB": 0.0, "atoms": ["Co 0.00 0.00 0.00", "Nb -2.56 0.00 -0.77", "Nb 2.55 0.00 0.79", "Nb 0.00 0.00 -2.77", "Nb 0.00 0.00 2.77", "Nb 1.28 2.29 -0.99", "Nb -1.28 2.28 1.00", "Nb -1.28 -2.28 1.01", "Nb 1.28 -2.30 -1.02", "Nb -1.30 -2.31 -1.79", "Nb 1.30 -2.32 1.79", "Nb 1.30 2.32 1.81", "Nb -1.30 2.32 -1.81", "Nb 2.60 -0.01 -2.02", "Nb -2.61 0.00 2.04"]}, "in_the_perfect_crystal": {"nearest_atoms": "14 Nb at 2.76–3.25 Å", "ang_off_its_site": 0.0, "host_atoms_that_moved_over_0.3_bonds": 0, "Lowdin_charge_e": 0.38, "moment_added_to_the_cell_muB": 0.0, "atoms": ["Co 0.00 0.00 0.00", "Nb -1.30 -2.25 0.93", "Nb 1.30 2.25 -0.93", "Nb -2.60 0.00 -0.93", "Nb 2.60 0.00 0.92", "Nb -1.30 2.26 0.92", "Nb 1.30 -2.26 -0.93", "Nb 0.00 0.00 2.77", "Nb 0.00 0.00 -2.77", "Nb 1.32 2.29 1.87", "Nb -1.32 -2.29 -1.88", "Nb 1.32 -2.29 1.88", "Nb -2.64 0.00 1.88", "Nb -1.32 2.29 -1.88", "Nb 2.65 0.00 -1.88"]}}, "notes_on_the_results": {"doubts": ["The defect is hardly bound or is repelled, so the value is only that of the best place tried, 9 Å from the core's middle, and would tend to zero farther out."]}, "run_times": ["PBEsol relaxation of the host alone in the dipole's cell, with a search for lower electronic states, in our DFT code (405 atoms): 86 s on one H200.", "a search of a defect's sites and shapes, with the learned potential PET-OMat, 2 runs (216 to 405 atoms): 47 to 52 s each on 16 vCPUs (Intel Xeon).", "PBEsol relaxation of the defect in the dipole's cell, with a search for lower electronic states, in our DFT code, 4 runs (405 atoms): 74 to 85 s each on one H100.", "PBEsol single point of the host alone in the dipole's cell, on a finer mesh, in our DFT code (405 atoms): 27 s on one H200.", "PBEsol single point of the defect in the dipole's cell, on a finer mesh, in our DFT code, 2 runs (405 atoms): 35 s each on one H100.", "r²SCAN single point of the defect in the dipole's cell, with a search for lower electronic states, in our DFT code (405 atoms): 70 s on one H100.", "r²SCAN single point of the host alone in the dipole's cell, with a search for lower electronic states, in our DFT code (405 atoms): 124 s on one H100.", "RPBE single point of the defect in the dipole's cell, with a search for lower electronic states, in our DFT code (405 atoms): 125 s on one H100.", "RPBE single point of the host alone in the dipole's cell, with a search for lower electronic states, in our DFT code (405 atoms): 76 s on one H200.", "PBEsol relaxation of the host alone in the perfect supercell, with a search for lower electronic states, in our DFT code (216 atoms): 707 s on 16 vCPUs (AMD EPYC).", "PBEsol relaxation of the defect in the perfect supercell, with a search for lower electronic states, in our DFT code (216 atoms): 27 s on one H100.", "PBEsol single point of the host alone in the perfect supercell, on a finer mesh, in our DFT code (216 atoms): 22 s on one H200.", "PBEsol single point of the defect in the perfect supercell, on a finer mesh, in our DFT code (216 atoms): 22 s on one H100.", "r²SCAN single point of the defect in the perfect supercell, with a search for lower electronic states, in our DFT code (216 atoms): 26 s on one H100.", "r²SCAN single point of the host alone in the perfect supercell, with a search for lower electronic states, in our DFT code (216 atoms): 1,597 s on 16 vCPUs (AMD EPYC).", "RPBE single point of the defect in the perfect supercell, with a search for lower electronic states, in our DFT code (216 atoms): 34 s on one H100.", "RPBE single point of the host alone in the perfect supercell, with a search for lower electronic states, in our DFT code (216 atoms): 891 s on 16 vCPUs (AMD EPYC)."]}